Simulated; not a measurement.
{"formula": "Ba3TiIr2O9", "space_group": "P6_3/mmc", "property": "magnetic ordering temperature, exchange couplings and magnons", "method": {"name": "r²SCAN linear response, with a classical Monte Carlo", "program": "The DFT code and UppASD 6.0.2"}, "notes": ["These values belong to the calculated collinear order, which may well not be the real one, and another order would have others.", "The spins are turned slightly, with all the electrons free to relax, and the energy is mapped on E = −Σ J e·e over pairs of unit vectors, so a positive J favours parallel spins.", "The Curie–Weiss temperature is much rougher than an ordering temperature, and can have the wrong sign where couplings compete.", "A coupling's neighbours are the number of such pairs that an atom of its first site has, on average.", "The values leave out spin–orbit coupling.", "The remaining notes are on the crystal's structure and ground state.", "Without a U, r²SCAN can turn an insulating oxide or halide with moments into a metal.", "The magnetic orders were compared without spin–orbit coupling, which is strong on Ir, and can change which is lowest.", "r²SCAN can give a metal moments that are too large, or that the real one lacks, and can choose the wrong order."], "caution": "Some of these results are doubtful; see the notes after them.", "structure": {"cell": {"a": 5.711, "c": 14.235}, "sites": [["Ba", "2b", 0, 0, 0.25], ["Ba", "4f", "1/3", "2/3", 0.0892], ["Ti", "2a", 0, 0, 0], ["Ir", "4f", "1/3", "2/3", 0.6569], ["O", "6h", 0.5125, 0.025, 0.25], ["O", "12k", 0.1642, 0.3284, 0.5785]], "relaxed_in": "r²SCAN", "starting_structure": "a guess, made by putting other elements into another crystal's structure, and relaxing or resizing it with learned potentials"}, "values": {"curie_temperature_K": 124, "mean_field_temperature_K": 596, "curie_weiss_temperature_K": 596, "model_keeps_the_order": true, "magnon_bandwidth_meV": 629, "spin_wave_stiffness_meV_Å2": 199, "exchange_stiffness_pJ_per_m": 0.79, "mean_spins_with_what_they_induce_μB": {"Ir": 1.0}, "chief_couplings": [{"pair": "Ir–Ir", "distance_Å": 2.65, "neighbours": 1, "J_meV": 129.9}, {"pair": "Ir–Ir", "distance_Å": 5.55, "neighbours": 3, "J_meV": 11.2}, {"pair": "Ir–Ir", "distance_Å": 5.71, "neighbours": 6, "J_meV": 2.1}, {"pair": "Ir–Ir", "distance_Å": 7.84, "neighbours": 6, "J_meV": -2.3}]}, "ground_state": {"method": "r²SCAN", "program": "dft", "energy_above_hull_meV_per_atom": 0, "magnetic_order": "ferromagnetic"}, "notes_on_the_results": {"notes": ["An oxide or a halide without a gap is often a false metal, whose couplings can be far from the real crystal's.", "In this calculation it is a metal.", "All of one atom's couplings add up to: Ir +154 meV. The model fades them out between 12 and 24 Å, and each sum is of the faded ones, though the chief couplings are given whole.", "In the model this order is stable against every small turn, so no spiral, canting or other order lies lower.", "Moments this small change their size as they turn, which the model leaves out, so the temperatures may be wrong by a factor of two or more.", "The magnons are from linear spin-wave theory without anisotropy. Their stiffness is the geometric mean of three principal values that run from 150 to 370 meV Å². The higher magnons would be broadened by the electrons' spin flips. The model holds these small moments at a fixed size, so its magnons may be far off.", "The response is on a k-mesh of 324 points, with a smearing of 0.1 eV.", "A metal's distant couplings converge slowly. In our test on 142 metals of up to 16 atoms, by the force theorem, a k-mesh 1.5 times as fine, with the couplings faded out by 36 Å, changed the mean-field temperature by a median 1%. It changed those stiffnesses and magnon speeds that we would give as values by a median 3%, and one in ten by over 14%, and it reversed the order's stability against small turns in 9 of the metals.", "The remaining notes are on the crystal's structure and ground state.", "The Ir ions lie on a symmetry axis and, by a rough count from the net moment, may have their d level partly filled, and no run started from a Jahn–Teller distortion that alternates from ion to ion. So r²SCAN could have missed a gap that needs such a distortion, or an order of the orbitals or charges.", "The ground state's Fermi level lies about 0.5 eV below a gap of about 1.6 eV, with 4 holes between them for every 30 atoms."]}, "run_times": {"this_property": ["r²SCAN single point (30 atoms, 50 k-points, spin-polarised, light settings): 23 s on 4 vCPUs (AMD EPYC).", "r²SCAN single point with exchange couplings (30 atoms, 324 k-points, spin-polarised): 4.5 min on 16 vCPUs (Intel Xeon).", "UppASD, classical Heisenberg Monte Carlo temperature scan with the model's ground state and spin waves (4 spins and 1,114 couplings per cell, supercells of some thousands of spins): 3.8 min on 2 vCPUs (Intel Xeon).", "Together these used 81 vCPU-minutes."]}}